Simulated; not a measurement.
{"property": "how strain changes a point defect's energies", "host": "monoclinic HfO2", "formula": "HfO2", "defect": "an interstitial H paired with an interstitial N", "symbol": "H_i–N_i", "method": "Plane-wave PAW DFT, in a supercell of 144 sites with one k-point away from Γ, Gaussian smearing of 0.01 eV and no symmetry, at 0 K and without vibrations, dispersion or spin–orbit coupling. Each charge starts from its own lowest site, structure and spin, which a search of many sites, rebonded shapes and random moves had found in r²SCAN and HSE06, without strain and with an older build. HSE06 relaxed the atoms to 0.005 eV/Å without strain, and to 0.01 at each strain of the series. DD-r²SCAN and r²SCAN each moved the atoms again, without strain. Each method has its own lattice and elastic constants, and its cutoff's middle is 510 eV in HSE06, 570 eV in DD-r²SCAN and 570 eV in r²SCAN. DD-r²SCAN is a dielectric-dependent global hybrid on r²SCAN, whose 22.0% of exact exchange is the inverse of r²SCAN's optical permittivity. Each relaxed cell was searched for lower electronic states, with an open shell's net spin held. A strained one starts from the unstrained structure and magnetic order, so another form may come lower under strain. Dipoles come from the stress less the perfect supercell's, averaged over the defect's own symmetry. Charged formation energies have Kumagai and Oba's correction, with r²SCAN's static permittivity and its slope in the strain. Their dipoles take the band edge's own slope, in place of the program's estimated offset.", "known_error": "Against measurements, and as a share of their mean size, HSE06 missed the volumes of 12 dopants in Si, Ge, GaAs and diamond by 20% on average, the pressure shifts of 16 levels in Si, Ge, GaAs and InP by 19%, and the traceless dipoles of 6 defects in Si and diamond by 26%, with every clear sign right. Most of those levels' shifts are largely the band's own. No other host was checked, and so no oxide or nitride.", "definitions": "Strain and stress are positive in tension. The conventional cell's a lies along x and its b in the plane of x and y, and tensors are listed as xx, yy, zz, yz, xz and xy. The elastic dipole is minus the formation energy's slope in the strain, with the atoms' chemical potentials fixed. The relaxation volume is that energy's slope in the pressure, where 1 Å³ is 6.24 meV/GPa. It's the crystal's change of volume at a fixed number of sites. An atom's listed neighbours are only its nearest, and may leave out bonds that are over about a tenth longer. A charged defect's values depend on where its electrons go, and have the Fermi level tied to the valence band's top unless they name the conduction band. Where a strain splits either edge, dipoles and slopes take its mean, while the series takes the highest valence state and the lowest conduction one. Under biaxial strain the crystal is a film on the named plane with a free face, and under uniaxial stress a bar along the named direction with free sides, both by linear elasticity. The values hold only for the printed form and its copies under the host's symmetry. Any form on an unlike site or along an unlike bond wasn't strained, though it can lie close in energy and have slopes of the other sign.", "notes": ["At the charge +3: In the search this pair lay above its separated parts at every Fermi level, so it isn't bound, and would last only while they can't move.", "By the search it can also take the charge -4, -2 and +4, at which it wasn't strained.", "All the methods share a supercell and k-point that needn't have the host's symmetry. Where an unpaired electron has nearly equal orbitals to choose from, that can pick one or turn the dipole."], "host_crystal": {"space_group": "P2_1/c", "a_b_c_Å": {"HSE06": [5.127, 5.174, 5.302], "DD-r²SCAN": [5.102, 5.164, 5.274], "r²SCAN": [5.113, 5.182, 5.295]}, "β_in_HSE06_degrees": 99.6, "volume_per_atom_Å3": {"HSE06": 11.56, "DD-r²SCAN": 11.42, "r²SCAN": 11.53}, "bulk_modulus_GPa": {"HSE06": 209, "DD-r²SCAN": 202, "r²SCAN": 195}, "elastic_constants_in_HSE06_GPa": {"C11": 358, "C12": 180, "C13": 107, "C15": 45, "C22": 421, "C23": 174, "C25": -9, "C33": 305, "C35": 2, "C44": 97, "C46": -11, "C55": 101, "C66": 141}, "band_gap_eV": {"HSE06": 5.72, "DD-r²SCAN": 6.59, "r²SCAN": 4.59}, "gap_under_pressure_meV_per_GPa": {"HSE06": 0.4, "DD-r²SCAN": 7.8, "r²SCAN": 5.4}, "dipole_to_add_per_unit_charge_for_the_conduction_band_in_HSE06_eV": [0.9, 1.7, -2.1, 0.0, -2.7, 0.0]}, "states": [{"charge": 3, "net_spin_μB": 1, "structure_in_HSE06": {"point_group_within_0.04_Å": "1", "in_words": "One N lies between the sites, with 2 O at 1.34 to 1.35 Å. One H lies between the sites, with 1 O at 0.97 Å. The host's other largest moves are O by 0.47 Å, O by 0.41 Å, O by 0.33 Å and Hf by 0.31 Å. The largest moments, in μB, are 0.58 on N, 0.16 on O and 0.13 on O.", "nearest_atoms_Å": ["N 0.27 1.43 -1.00", "H -0.27 -1.39 1.00", "O 0.04 -0.65 0.46", "O 0.57 0.57 -1.99", "O 0.88 2.60 -1.27", "Hf 2.61 1.48 -2.16"]}, "Bader_charges_and_volumes_in_HSE06": "N +0.22 e and 7.6 Å³; H +0.61 e and 1.6 Å³; the perfect host's Hf +2.77 e and 9.8 Å³; the perfect host's O -1.39 e and 12.5 Å³", "elastic_dipole_eV": {"HSE06": [7.3, 15.1, 12.5, 2.0, 2.7, -3.5], "DD-r²SCAN": [5.9, 15.5, 9.6, 2.1, 3.1, -3.7], "r²SCAN": [6.5, 15.3, 10.2, 2.0, 2.9, -3.5]}, "relaxation_volume_Å3": {"HSE06": 7.9, "DD-r²SCAN": 6.0, "r²SCAN": 6.8}, "relaxation_volume_with_the_Fermi_level_at_the_conduction_band_Å3": {"HSE06": 8.1, "DD-r²SCAN": 9.8, "r²SCAN": 9.4}, "slopes_of_the_formation_energy": {"meV_per_%_of_biaxial_strain": {"(0 0 1)": {"HSE06": -100, "DD-r²SCAN": -113, "r²SCAN": -112}}, "meV_per_%_of_strain_under_uniaxial_stress": {"[1 0 0]": {"HSE06": 14, "DD-r²SCAN": 26, "r²SCAN": 19}}}}, {"charge": 2, "net_spin_μB": 0, "structure_in_HSE06": {"point_group_within_0.1_Å": "1", "in_words": "One N lies between the sites, with 1 H at 1.03 Å and 2 O at 1.41 Å. One H lies between the sites, with 1 N at 1.03 Å. The host's other largest moves are O by 0.33 Å, Hf by 0.32 Å and O by 0.31 Å.", "nearest_atoms_Å": ["N -0.34 0.21 -0.33", "H 0.34 -0.17 0.33", "O -0.21 -0.63 -1.46", "O 0.11 1.49 -0.68", "Hf 1.80 0.25 -1.53"]}, "Bader_charges_and_volumes_in_HSE06": "N -0.11 e and 7.0 Å³; H +0.43 e and 2.0 Å³", "elastic_dipole_eV": {"HSE06": [5.9, 12.0, 6.8, -0.2, 1.0, -1.5], "DD-r²SCAN": [5.2, 12.1, 5.1, -0.1, 1.3, -1.7], "r²SCAN": [5.8, 12.0, 5.7, 0.0, 1.1, -1.6]}, "relaxation_volume_Å3": {"HSE06": 5.3, "DD-r²SCAN": 4.1, "r²SCAN": 4.9}, "relaxation_volume_with_the_Fermi_level_at_the_conduction_band_Å3": {"HSE06": 5.4, "DD-r²SCAN": 6.6, "r²SCAN": 6.6}, "slopes_of_the_formation_energy": {"meV_per_%_of_biaxial_strain": {"(0 0 1)": {"HSE06": -113, "DD-r²SCAN": -120, "r²SCAN": -120}}, "meV_per_%_of_strain_under_uniaxial_stress": {"[1 0 0]": {"HSE06": 1, "DD-r²SCAN": 7, "r²SCAN": -1}}}}, {"charge": 0, "net_spin_μB": 0, "structure_in_HSE06": {"point_group_within_0.1_Å": "1", "in_words": "One N lies between the sites, with 1 H at 1.01 Å, 1 O at 1.45 Å and 2 Hf at 2.20 to 2.21 Å. One H lies between the sites, with 1 N at 1.01 Å. The host's other largest moves are O by 0.47 Å and O by 0.41 Å.", "nearest_atoms_Å": ["N -0.27 -0.38 -0.20", "H 0.27 0.38 0.20", "O -0.74 -1.15 0.94", "Hf -2.29 0.29 0.34", "Hf 0.67 -2.37 -0.18", "O 0.04 -1.91 -2.22"]}, "Bader_charges_and_volumes_in_HSE06": "N -0.83 e and 9.8 Å³; H +0.38 e and 1.8 Å³", "elastic_dipole_eV": {"HSE06": [2.4, 10.1, 3.5, 2.7, 1.8, -1.3], "DD-r²SCAN": [2.4, 9.9, 3.3, 2.8, 2.0, -1.5], "r²SCAN": [2.7, 9.8, 3.5, 2.7, 1.9, -1.4]}, "relaxation_volume_Å3": {"HSE06": 2.7, "DD-r²SCAN": 2.2, "r²SCAN": 2.6}, "slopes_of_the_formation_energy": {"meV_per_%_of_biaxial_strain": {"(0 0 1)": {"HSE06": -87, "DD-r²SCAN": -85, "r²SCAN": -86}}, "meV_per_%_of_strain_under_uniaxial_stress": {"[1 0 0]": {"HSE06": 28, "DD-r²SCAN": 29, "r²SCAN": 24}}}}], "levels": [{"transition": "(+3/+2)", "above_the_valence_band_eV": {"HSE06": 1.85, "DD-r²SCAN": 2.32, "r²SCAN": 1.08}, "growth_of_its_distance_from_the_valence_band_meV_per_GPa": {"HSE06": -16, "DD-r²SCAN": -12, "r²SCAN": -12}, "growth_of_its_distance_from_the_conduction_band_meV_per_GPa": {"HSE06": 16, "DD-r²SCAN": 20, "r²SCAN": 18}}, {"transition": "(+2/0)", "above_the_valence_band_eV": {"HSE06": 2.09, "DD-r²SCAN": 2.45, "r²SCAN": 1.24}, "growth_of_its_distance_from_the_valence_band_meV_per_GPa": {"HSE06": -8, "DD-r²SCAN": -6, "r²SCAN": -7}, "growth_of_its_distance_from_the_conduction_band_meV_per_GPa": {"HSE06": 8, "DD-r²SCAN": 14, "r²SCAN": 13}}], "agreement_of_the_methods": "Each of the defect's volumes and slopes has 3 methods. Of the 14 that aren't close to zero, they agree on every sign, and their range is a median 19% of the largest size. They agree on the order of the charges' volumes.", "series_in_HSE06": {"hydrostatic_pressure": {"volume_change_%": [-1.5, 0.0, 1.5], "pressure_GPa": [3.05, 0.0, -3.16], "band_gap_eV": [5.732, 5.718, 5.723], "charge_+3": {"change_in_formation_energy_meV": [133, 0, -176], "the_same_at_the_conduction_band_meV": [174, 0, -162], "mean_distance_from_N_to_its_2_nearest_O_Å": [1.343, 1.344, 1.345], "mean_distance_from_H_to_its_1_nearest_O_Å": [0.972, 0.972, 0.972]}, "charge_+2": {"change_in_formation_energy_meV": [90, 0, -118], "the_same_at_the_conduction_band_meV": [118, 0, -108], "mean_distance_from_N_to_its_1_nearest_H_Å": [1.026, 1.026, 1.026], "mean_distance_from_H_to_its_1_nearest_N_Å": [1.026, 1.026, 1.026]}, "charge_0": {"change_in_formation_energy_meV": [52, 0, -59], "mean_distance_from_N_to_its_1_nearest_H_Å": [1.011, 1.013, 1.014], "mean_distance_from_H_to_its_1_nearest_N_Å": [1.011, 1.013, 1.014]}, "(+3/+2)_above_the_valence_band_eV": [1.811, 1.911], "(+2/0)_above_the_valence_band_eV": [2.075, 2.095, 2.124]}, "biaxial_strain_on_(0 0 1)": {"strain_%": [-2.0, -1.0, 0.0, 1.0, 2.0], "stress_GPa": [-8.91, -4.41, 0.0, 4.24, 8.28], "volume_change_per_unit_strain": 1.08, "band_gap_eV": [5.882, 5.782, 5.718, 5.67, 5.63], "rise_of_the_valence_top_beyond_its_mean_slope_meV": [-37, -8, 0, -7, -28], "charge_+3": {"change_in_formation_energy_meV": [117, 79, 0, -111, -252], "the_same_at_the_conduction_band_meV": [608, 270, 0, -256, -516], "mean_distance_from_N_to_its_2_nearest_O_Å": [1.341, 1.343, 1.344, 1.345, 1.346], "mean_distance_from_H_to_its_1_nearest_O_Å": [0.973, 0.973, 0.972, 0.972, 0.971]}, "charge_+2": {"change_in_formation_energy_meV": [199, 107, 0, -119, -249], "the_same_at_the_conduction_band_meV": [526, 234, 0, -216, -425], "mean_distance_from_N_to_its_1_nearest_H_Å": [1.026, 1.026, 1.026, 1.026, 1.025], "mean_distance_from_H_to_its_1_nearest_N_Å": [1.026, 1.026, 1.026, 1.026, 1.025]}, "charge_0": {"change_in_formation_energy_meV": [212, 94, 0, -82, -158], "mean_distance_from_N_to_its_1_nearest_H_Å": [1.011, 1.012, 1.013, 1.013, 1.014], "mean_distance_from_H_to_its_1_nearest_N_Å": [1.011, 1.012, 1.013, 1.013, 1.014]}, "(+2/0)_above_the_valence_band_eV": [2.101, 2.089, 2.095, 2.113, 2.14]}, "uniaxial_stress_along_[1 0 0]": {"strain_%": [-1.0, 0.0, 1.0], "stress_GPa": [-2.48, 0.0, 2.59], "volume_change_per_unit_strain": 0.49, "band_gap_eV": [5.737, 5.718, 5.7], "charge_+3": {"change_in_formation_energy_meV": [-16, 0, 8], "the_same_at_the_conduction_band_meV": [40, 0, -47], "mean_distance_from_N_to_its_2_nearest_O_Å": [1.344, 1.344, 1.344], "mean_distance_from_H_to_its_1_nearest_O_Å": [0.971, 0.972, 0.973]}, "charge_+2": {"change_in_formation_energy_meV": [-2, 0, -4], "the_same_at_the_conduction_band_meV": [36, 0, -40], "mean_distance_from_N_to_its_1_nearest_H_Å": [1.027, 1.026, 1.025], "mean_distance_from_H_to_its_1_nearest_N_Å": [1.027, 1.026, 1.025]}, "charge_0": {"change_in_formation_energy_meV": [-26, 0, 28], "mean_distance_from_N_to_its_1_nearest_H_Å": [1.012, 1.013, 1.013], "mean_distance_from_H_to_its_1_nearest_N_Å": [1.012, 1.013, 1.013]}, "(+2/0)_above_the_valence_band_eV": [2.082, 2.095, 2.111]}}, "run_times": ["HSE06 relaxation and search for lower states of the perfect supercell, in the DFT code (144 atoms): 42 s on one H200.", "HSE06 relaxation and search for lower states, in the DFT code, 3 runs (146 atoms): 43 to 47 s each on one H200.", "HSE06 relaxations and searches for lower states under strain of the perfect supercell, in the DFT code, 2 runs (144 atoms): 76 to 92 s each on one H200.", "HSE06 relaxations and searches for lower states under strain of the perfect supercell, in the DFT code (144 atoms): 138 s on one H100.", "HSE06 relaxations and searches for lower states under strain, in the DFT code, 3 runs (146 atoms): 258 to 296 s each on one H200.", "DD-r²SCAN relaxation and search for lower states of the perfect supercell, in the DFT code (144 atoms): 56 s on one H200.", "DD-r²SCAN relaxation and search for lower states, in the DFT code, 3 runs (146 atoms): 53 to 67 s each on one H200.", "r²SCAN relaxation and search for lower states of the perfect supercell, in the DFT code (144 atoms): 178 s on 16 vCPUs (AMD EPYC).", "r²SCAN relaxation and search for lower states, in the DFT code, 3 runs (146 atoms): 168 to 344 s each on 16 vCPUs (AMD EPYC)."]}